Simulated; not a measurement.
{"formula": "La5Mg2Ru3", "space_group": "I2_13", "property": "Bader charges", "method": {"name": "r²SCAN, with Bader's analysis of the density", "program": "our DFT code", "known_error": "In our tests on over 100 crystals, our DFT code's and VASP's mean charges of an element differed by 0.01 e in the median, and by about 0.3 e at most, in perchlorates, where our DFT code's match a calculation with all the electrons."}, "notes": ["Sites are numbered by element in the order of the structure's list, and are given only where an element's atoms differ by 0.05 e or more.", "A Bader charge is not an oxidation state: in a salt it's usually smaller, and in an alloy it also counts how the atoms share the space.", "Our own script averages the atoms' charges, and gives any maximum of the density on a bond between two like atoms of a non-metal or metalloid to those atoms.", "Electrons between the atoms, as in an electride, count as an atom's unless the density has a maximum there."], "structure": {"cell": {"a": 10.067}, "sites": [["La", "8a", 0.1042, 0.1042, 0.1042], ["La", "12b", 0.4306, 0, 0.25], ["Mg", "8a", 0.2962, 0.2962, 0.2962], ["Ru", "12b", 0.8828, 0, 0.25]], "relaxed_in": "r²SCAN", "starting_structure": "a guess, made by putting other elements into another crystal's structure, and relaxing or resizing it with learned potentials"}, "values": {"mean_charges_e": {"La": 1.01, "Mg": 1.18, "Ru": -2.46}, "charges_of_unlike_sites_e": {"La1": 0.93, "La2": 1.06}, "mean_basin_volumes_Å3": {"La": 25.6, "Mg": 10.1, "Ru": 35.7}}, "ground_state": {"method": "r²SCAN", "program": "our DFT code", "energy_above_hull_meV_per_atom": 0, "magnetic_order": "none"}, "run_times": {"this_property": ["Our DFT code, r²SCAN single point with Bader charges (20 atoms, 6×6×6 k-mesh): 37 s on 16 vCPUs (Intel Xeon)."]}}